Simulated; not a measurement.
{"formula": "MnRh4Ga3", "space_group": "R-3m", "property": "magnetocrystalline anisotropy and orbital moments", "method": {"name": "r²SCAN with spin–orbit coupling, in the projected form, by second variation, summed by tetrahedra", "program": "dft", "known_error": "On 20 ferromagnetic metals in our tests, given their measured structures and orders, it had the measured easy direction for 16 and the anisotropy constant within a factor of two for 10, but another order can reverse its sign. r²SCAN has no unique form for spins that can tilt. On 60 random magnets with small cells, in the DFT code but with smearing, older PAW data and coarser k-meshes, the spin–orbit part in its multicollinear form, which we trust less, differed from the projected form's by a median of 21%, and had the other sign for 6. In the projected form, second variation came within 10% of self-consistent runs for 56 of the 58 of those that had both."}, "notes": ["The anisotropy is for 0 K, and includes the dipolar energy. We haven't tested the orbital moments against measurements.", "An element's sites are numbered as they come in the structure.", "The remaining notes are on the crystal's structure and ground state.", "r²SCAN can give a metal moments that are too large, or that the real one lacks, and can choose the wrong order."], "caution": "The crystal's structure or ground state is in some doubt; see the notes after the results.", "structure": {"cell": {"a": 4.256, "c": 20.811}, "sites": [["Mn", "3a", 0, 0, 0], ["Rh", "6c", 0, 0, 0.1275], ["Rh", "6c", 0, 0, 0.378], ["Ga", "3b", 0, 0, 0.5], ["Ga", "6c", 0, 0, 0.2535]], "relaxed_in": "r²SCAN", "starting_structure": "a guess, made by putting other elements into another crystal's structure, and relaxing or resizing it with learned potentials"}, "values": {"anisotropy_constant_MJ_per_m3": -0.38, "anisotropy_energy_meV_per_magnetic_atom": -0.26, "easy_plane_at_right_angles_to": "c", "direction_is_clear_of_the_k_point_error": true, "field_that_turns_it_out_of_the_plane_T": 1.9, "spin_magnetisation_T": 0.5, "orbital_moments_μB": {"spins along c": {"Mn": 0.018, "Rh1": 0.003, "Rh2": 0.004}, "spins along a": {"Mn": 0.02, "Rh1": 0.001, "Rh2": 0.006}}}, "ground_state": {"method": "r²SCAN", "program": "dft", "energy_above_hull_meV_per_atom": 0, "magnetic_order": "ferromagnetic"}, "notes_on_the_results": {"notes": ["Spin–orbit coupling is added to the collinear state by second variation. In r²SCAN the spin moments within atomic spheres are Mn 3.95, Rh1 0.13, Rh2 0.24 μB.", "The spins lie in the plane at right angles to c. Along c they cost 0.257 meV per magnetic atom more, so K = −0.378 MJ/m³, to within about 0.016 from the k-points and how they are summed.", "In meV per magnetic atom, the energy along a less that along c is made of −0.187 from spin–orbit coupling in second variation with smearing, −0.019 from removing the smearing and −0.051 from the dipolar fields between the atoms (without a sample's shape). Half the change in each element's spin–orbit energy is Mn −0.035, Rh −0.148, Ga −0.004. That splits what two elements cause together equally between them, and would add up to the first part if second order were exact.", "Orbital moments are means over a site's atoms, projected on orthogonalised (Löwdin) atomic orbitals, in second variation, and positive where parallel to the atom's spin.", "As a magnet it has no easy axis, and so no magnetic hardness.", "The dipolar part is summed over the spin density of the run without spin–orbit coupling. It leaves out each atom's field on itself, taking an atom to be all the points that lie nearest to it.", "In its projected form, r²SCAN sees the spin density only along the direction that is being tested, so a tilt of the spins away from that direction has no exchange field.", "The finest k-mesh has 10,584 points. The directions' energies are summed on it by tetrahedra, which have no smearing but converge more slowly with the k-mesh. The density, the spin and orbital moments and the elements' shares have a Gaussian smearing of 0.1 eV. The PAW data and the cutoff, of 528 eV, are the defaults of the DFT code.", "The remaining notes are on the crystal's structure and ground state.", "Learned potentials relaxed some other structures of this formula and put them higher, and DFT didn't calculate them, so one may still be lower."]}, "run_times": {"this_property": ["r²SCAN single point (8 atoms, 392 k-points, spin-polarised): 11 s on 4 vCPUs (Intel Xeon).", "NumPy and SciPy, dipolar sum over the spin density: 2 s on 4 vCPUs (Intel Xeon).", "r²SCAN single point with force-theorem magnetic anisotropy, continued from the converged state, 3 runs (8 atoms, 392 k-points, spin-polarised): from 37 s to 4.7 min (10,584-point k-mesh for the non-self-consistent bands) on 4 vCPUs (Intel Xeon), summing to 7.2 min.", "Together these used 29 vCPU-minutes."]}}